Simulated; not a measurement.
{"formula": "BaPt2S4", "space_group": "P2_1/m", "property": "lattice thermal conductivity", "of": {"temperature_K": 300}, "method": {"name": "the phonons' Boltzmann equation with three-phonon, four-phonon and isotope scattering, and wave-like tunnelling between branches, on forces from r²SCAN", "program": "The DFT code, phono3py 4.13 and FourPhonon 1.3, with our own scripts for the force constants", "known_error": "In our test of r²SCAN near 300 K on 44 crystals that are bonded in three dimensions, it lay typically 13% above single crystals' measured values and 50% above polycrystals', and one in ten was off by a factor of 2."}, "notes": ["The crystal is taken as perfectly ordered, and any mixing of its elements on one kind of site, as in a solid solution, would usually lower the conductivity, and greatly if their masses differ widely.", "The conductivity is a mean over directions, for the perfect lattice as it is at 0 K, whether or not that survives to this temperature.", "The force constants were fitted to the forces in 100 randomly displaced supercells, with Born charges found by perturbation theory with r²SCAN.", "The strongest bonds set the cubic forces' share, which says little of a loosely held atom.", "The carriers' medians are weighted by the heat that each mode carries, and that of the free path needn't be the product of the other two. These medians follow whichever modes still carry the heat, so more scattering can raise them.", "The carriers' speed along a direction is only its part that way, and the figures that name no direction are of the mean.", "Branches are counted from the lowest at each wavevector.", "The phonons' mesh has 567 wavevectors, and a listed mode's share of the heat is that of all its equivalent wavevectors together. The modes nearest Γ also stand for the longer waves that the mesh misses, so their shares, and those of the lowest frequencies, depend on the mesh.", "Tunnelling between branches is in the conductivity, and is left out of the shares of the heat and of the medians.", "An element's sites are numbered in the order in which the structure lists them.", "Wavevectors q are in the reciprocal axes of the conventional cell.", "The values leave out spin–orbit coupling.", "The remaining notes are on the crystal's structure and ground state.", "The gap in r²SCAN is typically 20 to 30% too narrow, by our tests."], "structure": {"cell": {"a": 6.868, "b": 6.919, "c": 7.087, "beta": 109.72}, "sites": [["Ba", "2e", 0.2799, 0.25, 0.4939], ["Pt", "2a", 0, 0, 0], ["Pt", "2e", 0.5094, 0.25, 0.005], ["S", "2e", 0.0162, 0.25, 0.7861], ["S", "2e", 0.7877, 0.25, 0.5028], ["S", "4f", 0.3605, 0.0037, 0.1334]], "relaxed_in": "r²SCAN", "starting_structure": "a guess, made by putting other elements into another crystal's structure, and relaxing or resizing it with learned potentials"}, "values": {"conductivity_W_per_m_K": 3.0, "conductivity_by_axis_W_per_m_K": {"a": 2.9, "b": 4.4, "c": 1.8}, "principal_conductivities_W_per_m_K": [1.6, 2.9, 4.4], "isotopically_pure_conductivity_W_per_m_K": 3.0, "conductivity_in_100_nm_grains_W_per_m_K": 2.1, "conductivity_by_axis_within_one_100_nm_grain_W_per_m_K": {"a": 2.0, "b": 3.4, "c": 1.1}, "frequency_below_which_heat_is_carried_in_100_nm_grains_cm-1": {"50%": 50, "90%": 168}, "percent_of_heat_by_the_lowest_three_branches_in_100_nm_grains": 52, "lattice_thermal_diffusivity_mm2_per_s": 1.8, "isochoric_heat_capacity_MJ_per_m3_K": 1.64, "heat_carriers": {"median_free_path_nm": 28, "median_speed_km_per_s": 1.8, "median_lifetime_ps": 15, "percent_of_heat_capacity_that_carries_half_the_heat": 1.7}, "heat_carriers_along_the_best_direction": {"median_speed_km_per_s": 1.5, "median_lifetime_ps": 9.5, "percent_of_heat_capacity_that_carries_half_the_heat": 2.2}, "heat_carriers_along_the_worst_direction": {"median_speed_km_per_s": 1.3, "median_lifetime_ps": 28, "percent_of_heat_capacity_that_carries_half_the_heat": 0.3}, "frequency_below_which_heat_is_carried_cm-1": {"50%": 40, "90%": 145}, "percent_of_heat_by_frequency_cm-1": {"0 to 20": 15, "20 to 40": 35, "40 to 60": 15, "60 to 80": 5, "80 to 100": 7, "100 to 120": 8, "120 to 140": 2, "140 to 160": 4, "160 to 180": 3, "180 to 200": 1, "over 200": 4}, "percent_of_heat_by_branch": {"1": 20, "2": 24, "3": 19, "4": 2, "5": 1, "6": 1, "7 to 42": 32}, "modes_that_carry_the_most_heat": [{"branch": 3, "at": "q = (1/9, 1/9, 0)", "equivalent_wavevectors": 4, "frequency_cm-1": 30, "speed_km_per_s": 3.9, "lifetime_ps": 30, "percent_of_heat": 2.1}, {"branch": 2, "at": "q = (0, 1/9, 0)", "equivalent_wavevectors": 2, "frequency_cm-1": 12, "speed_km_per_s": 2.3, "lifetime_ps": 140, "percent_of_heat": 1.8}, {"branch": 3, "at": "q = (1/9, 1/9, −1/7)", "equivalent_wavevectors": 4, "frequency_cm-1": 35, "speed_km_per_s": 3.6, "lifetime_ps": 24, "percent_of_heat": 1.6}, {"branch": 2, "at": "q = (0, 0, 1/7)", "equivalent_wavevectors": 2, "frequency_cm-1": 14, "speed_km_per_s": 2.0, "lifetime_ps": 120, "percent_of_heat": 1.6}, {"branch": 3, "at": "q = (0, 1/9, 0)", "equivalent_wavevectors": 2, "frequency_cm-1": 22, "speed_km_per_s": 4.0, "lifetime_ps": 39, "percent_of_heat": 1.6}, {"branch": 2, "at": "q = (1/9, 0, 0)", "equivalent_wavevectors": 2, "frequency_cm-1": 12, "speed_km_per_s": 2.1, "lifetime_ps": 120, "percent_of_heat": 1.5}, {"branch": 3, "at": "q = (0, 1/9, 1/7)", "equivalent_wavevectors": 4, "frequency_cm-1": 29, "speed_km_per_s": 3.2, "lifetime_ps": 27, "percent_of_heat": 1.4}, {"branch": 2, "at": "q = (0, 1/9, 1/7)", "equivalent_wavevectors": 4, "frequency_cm-1": 19, "speed_km_per_s": 2.1, "lifetime_ps": 63, "percent_of_heat": 1.4}], "heat_capacity_weighted_anharmonic_linewidth_percent_of_frequency": 1.6, "cubic_forces_at_classical_thermal_displacements_percent_of_harmonic": 16, "four_phonon_percent_of_heat_carrying_phonons_scattering": 10, "tunnelling_percent_of_conductivity": 4}, "ground_state": {"method": "r²SCAN", "program": "dft", "energy_above_hull_meV_per_atom": 0, "magnetic_order": "none"}, "notes_on_the_results": {"notes": ["The direction of the lowest principal value lies 4° from the normal to a and b.", "The conductivity would be 12% higher without four-phonon scattering, and unchanged in the relaxation-time approximation.", "Our own correction for the longest sound waves, which phono3py's mesh samples poorly, gives 10% of the conductivity.", "The grains' walls are taken to scatter every phonon. The conductivity in grains includes 0.11 W/(m K) of tunnelling, which was calculated again with the walls' scattering added to the modes' widths. The values by axis within one grain include tunnelling.", "Tunnelling isn't calculated again for the mean values without four-phonon scattering and with one isotope of each element, but is held at 0.11 W/(m K).", "By the fitted force constants, the lowest optical mode at Γ is 53 cm⁻¹, moving the atoms mostly along b, with 76% of its kinetic energy on Ba and 21% on Pt (13% on Pt1); and the lowest mode of the waves that double the cell, at q = (0, 0, 1/2), is 29 cm⁻¹, moving the atoms mostly along b, with 79% of its kinetic energy on Pt (39% on Pt1 and 39% on Pt2) and 20% on S (12% on S3). Under 40 cm⁻¹ the fit can be off by tens of cm⁻¹, and can hide a weak instability. A mode can be low because its atoms are heavy, so these shares needn't show which atom is held most loosely.", "A separate calculation of its harmonic spectrum, by frozen waves, found no imaginary mode at its own wavevectors."]}, "run_times": {"this_property": ["Drawing of randomly displaced supercells: 2 s on 4 vCPUs (AMD EPYC).", "r²SCAN single point, 102 runs: from 6 s (42 atoms, 2×2×2 k-mesh) to 50 s (70 atoms, 2×2×2 k-mesh) on 16 vCPUs, summing to 24 min.", "r²SCAN single point, 2 runs (42 atoms, 6 k-points): 18 to 19 s each on 4 vCPUs (AMD EPYC).", "r²SCAN DFPT permittivity and Born charges with their ground state (14 atoms, 48 k-points, further k-points of its own for the field's response): 57 s on 16 vCPUs (AMD EPYC).", "phono3py and FourPhonon, phonon Boltzmann transport with three-phonon scattering and randomly sampled four-phonon processes, after a fit of force constants to given forces (14 atoms, 567 three-phonon q-points): 4.5 min on 16 vCPUs (Intel Xeon).", "Together these used 8.0 vCPU-hours."]}}